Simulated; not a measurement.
{"formula": "KCuF6", "space_group": "R-3m", "property": "orbital make-up of the electronic states", "method": {"name": "r²SCAN, with Löwdin's projections of the states", "program": "our DFT code", "known_error": "In our tests on 61 crystals, our DFT code and VASP agreed within 0.05 eV on a centre and 1 point on a share nine times in ten, but another choice of orbitals often changes a share by 10 to 60% of itself, and typically moves a centre by 0.1 eV, or by 0.3 for an early metal's d and 0.7 for a metal's p."}, "notes": ["Our DFT code projects the states on free atoms' orbitals, made orthogonal by Löwdin's method, and our own script averages over energy, so counts and shares are approximate.", "A shell's centre is the mean energy of the middle 80% of its filled states, over all its element's atoms, and its marks are the means around their 10% and 90% points. Its count includes its share of the bonds, so a formally empty shell has one too.", "What a shell has below the lowest energy that is counted, as in the 2s bands of N, O and F, is left out, so its count can be short.", "Energies are from the valence-band top, and states are counted down to −12 eV, or −17 for K 3p. A shell may have gaps between its marks, so its centre is a mean and needn't be a level. Weight in a distant band can pull a mark far out, and the centre too.", "The shares of the highest filled and the lowest empty state are means over any states that are degenerate with them. Those within 0.3 eV can differ, since a flatter band nearby can outweigh that state.", "The rest of the states lies in shells that aren't named, such as most elements' outer s, or in no orbital, as between the atoms. Most metals' empty p shells aren't projected on, so their neighbours' counts and shares take in part of that weight.", "The remaining notes are on the crystal's structure and ground state.", "In our tests on oxides and fluorides of Cu or Ag that is beyond divalent, the gap in r²SCAN was typically 45 to 65% narrower than HSE06's, which may itself be too wide."], "values": {"filled_shells": {"K 3p": {"electrons_per_atom": 6.0, "centre_eV": -8.92, "lower_mark_eV": -9.0, "upper_mark_eV": -8.9}, "Cu 3d": {"electrons_per_atom": 8.4, "centre_eV": -4.99, "lower_mark_eV": -5.6, "upper_mark_eV": -2.0}, "F 2p": {"electrons_per_atom": 5.5, "centre_eV": -1.51, "lower_mark_eV": -4.3, "upper_mark_eV": -0.3}}, "shares_within_0.3_eV_of_the_valence_band_top_percent": {"F 2p": 99}, "shares_within_0.3_eV_of_the_conduction_band_bottom_percent": {"F 2p": 65, "Cu 3d": 33, "the rest": 2}, "shares_of_the_highest_filled_state_percent": {"F 2p": 100}, "shares_of_the_lowest_empty_state_percent": {"F 2p": 64, "Cu 3d": 34, "the rest": 2}}, "structure": {"cell": {"a": 5.263, "c": 14.118}, "sites": [["K", "3a", 0, 0, 0], ["Cu", "3b", 0, 0, 0.5], ["F", "18h", 0.1571, 0.8429, 0.4277]], "relaxed_in": "r²SCAN", "starting_structure": "a guess, made by putting other elements into a known structure and scaling its cell"}, "ground_state": {"method": "r²SCAN", "program": "our DFT code", "energy_above_hull_meV_per_atom": 45, "magnetic_order": "none"}, "notes_on_the_results": {"notes": ["The highest energy at which K 3p holds most of the states is −8.85 eV, and the next band begins 3.10 eV above that.", "The remaining notes are on the crystal's structure and ground state.", "The crystal's relaxation began in space group R-3 with 8 atoms in the primitive cell, and ended within 0.03 Å of the higher symmetry of space group R-3m."]}, "run_times": {"this_property": ["Our DFT code, r²SCAN single point with density of states (8 atoms, 6×6×6 k-mesh, 13×13×13 k-mesh for the density of states): 11 s on 16 vCPUs (AMD EPYC)."]}}